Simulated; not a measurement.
{"material": "amorphous Si₇₈Y₂₂ oxide", "family": "silicate, aluminate and oxynitride glasses", "design": {"Al": 0, "Mg": 0, "Sr": 0, "La": 0, "Y": 22, "Sc": 0, "Ta": 0, "Ti": 0, "nitrogen": 0}, "nominal_atomic_percent": {"Si": 26.99, "Y": 7.61, "O": 65.4}, "method": "One small cell of this glass, which a learned potential quenched from the melt. r²SCAN in the DFT code relaxed the atoms without spin, in a cell whose volume the potential had set, and HSE06 was run on the result. A gap lies between a cell's highest filled and lowest empty levels at Γ, so tail and defect states count. The formation energy is from the elements' crystals and O₂ and N₂ molecules, with no correction. The quench is many orders of magnitude faster than any real melt's, and the glass has no hydrogen or pores, so a deposited film may be denser or lighter. This composition may crystallise or unmix when it is really melted.", "check_against_measurements": "None of these values has been checked against measurements.", "atoms_in_the_cell": {"O": 51, "Si": 21, "Y": 6}, "shows_crystalline_order": false, "formation_energy_ev_per_atom": -3.114, "r2scan_gap_ev": 5.043, "hse06_gap_ev": 6.14, "relaxation": {"converged": true, "steps": 10, "energy_change_ev": -0.105, "largest_force_left_ev_per_angstrom": 0.029}, "structure_from_the_learned_potential": {"cubic_cell_side_angstrom": 10.462, "positions_angstrom": {"O": [[1.775, 2.967, 4.522], [4.883, 6.117, 2.449], [10.417, 3.602, 2.666], [4.408, 6.673, 10.29], [1.128, 7.891, 4.655], [8.629, 8.197, 8.34], [5.993, 8.181, 1.496], [3.583, 3.311, 9.035], [3.893, 3.614, 6.413], [5.549, 1.335, 5.072], [2.119, 6.432, 8.943], [4.792, 5.67, 5.059], [6.568, 1.725, 7.486], [10.458, 1.291, 1.424], [3.899, 1.597, 3.065], [2.25, 1.837, 7.257], [8.283, 2.924, 1.307], [4.429, 5.815, 7.717], [6.394, 4.337, 6.73], [2.334, 10.12, 5.657], [0.723, 1.001, 9.309], [3.451, 8.252, 1.606], [6.704, 0.257, 1.783], [2.529, 3.754, 2.117], [3.805, 8.253, 8.155], [10.364, 6.414, 7.405], [0.348, 9.0, 7.207], [4.271, 0.091, 8.858], [7.978, 8.797, 3.181], [5.705, 9.787, 6.818], [10.284, 10.197, 4.567], [8.584, 3.523, 8.015], [0.014, 4.712, 9.49], [1.392, 5.489, 3.701], [2.594, 1.545, 0.693], [8.176, 8.917, 0.439], [9.495, 6.652, 3.542], [6.233, 8.62, 9.146], [6.946, 6.64, 4.145], [8.782, 1.66, 3.535], [4.885, 2.789, 1.188], [1.541, 4.313, 7.51], [6.303, 4.114, 3.505], [7.872, 0.276, 5.586], [0.974, 7.556, 2.044], [6.484, 3.534, 9.303], [7.627, 6.448, 10.036], [9.867, 1.873, 6.04], [8.761, 7.836, 5.726], [1.487, 9.669, 0.499], [1.924, 9.802, 3.085]], "Si": [[1.417, 3.928, 3.315], [0.847, 5.563, 8.41], [4.904, 4.927, 6.462], [9.493, 2.368, 2.205], [0.622, 6.867, 3.485], [7.222, 9.209, 1.76], [1.97, 8.808, 1.801], [8.279, 7.526, 4.185], [5.105, 9.302, 8.257], [4.699, 7.267, 1.337], [7.69, 7.992, 9.629], [7.022, 3.294, 7.794], [1.286, 9.51, 4.576], [5.773, 5.593, 3.728], [3.712, 6.732, 8.834], [1.152, 0.816, 0.398], [2.851, 3.302, 7.648], [9.248, 0.904, 4.953], [3.42, 2.452, 1.802], [9.653, 7.89, 7.121], [6.446, 0.655, 6.204]], "Y": [[8.363, 4.491, 10.186], [0.029, 2.557, 7.87], [2.015, 10.063, 7.907], [6.26, 2.062, 2.916], [3.287, 1.616, 5.114], [5.033, 1.958, 9.732]]}}, "structure_relaxed_by_dft": {"cubic_cell_side_angstrom": 10.462, "positions_angstrom": {"O": [[1.736, 2.887, 4.491], [4.807, 6.164, 2.495], [10.396, 3.636, 2.679], [4.438, 6.65, 10.299], [1.129, 7.877, 4.69], [8.576, 8.263, 8.284], [6.066, 8.122, 1.48], [3.511, 3.348, 9.024], [3.876, 3.631, 6.39], [5.574, 1.342, 5.072], [2.129, 6.42, 8.958], [4.818, 5.733, 5.104], [6.606, 1.686, 7.477], [10.456, 1.327, 1.436], [3.914, 1.619, 3.077], [2.221, 1.868, 7.232], [8.264, 2.939, 1.333], [4.448, 5.765, 7.757], [6.387, 4.274, 6.706], [2.328, 10.122, 5.675], [0.752, 1.011, 9.325], [3.505, 8.34, 1.525], [6.724, 0.224, 1.816], [2.512, 3.75, 2.131], [3.821, 8.228, 8.166], [10.348, 6.455, 7.463], [0.321, 9.026, 7.199], [4.22, 0.122, 8.758], [8.042, 8.771, 3.153], [5.722, 9.757, 6.804], [10.313, 10.203, 4.535], [8.569, 3.524, 8.054], [10.454, 4.715, 9.493], [1.429, 5.458, 3.784], [2.596, 1.536, 0.715], [8.208, 8.932, 0.416], [9.539, 6.629, 3.514], [6.214, 8.706, 9.185], [6.982, 6.607, 4.078], [8.794, 1.672, 3.557], [4.873, 2.78, 1.168], [1.51, 4.331, 7.497], [6.182, 4.114, 3.5], [7.883, 0.223, 5.556], [1.085, 7.51, 2.089], [6.451, 3.512, 9.286], [7.624, 6.483, 9.974], [9.84, 1.825, 6.078], [8.787, 7.82, 5.691], [1.446, 9.672, 0.55], [1.973, 9.775, 3.126]], "Si": [[1.405, 3.908, 3.327], [0.836, 5.571, 8.427], [4.921, 4.918, 6.464], [9.481, 2.389, 2.224], [0.672, 6.838, 3.518], [7.268, 9.191, 1.751], [2.008, 8.81, 1.82], [8.316, 7.497, 4.147], [5.086, 9.316, 8.24], [4.717, 7.286, 1.335], [7.68, 8.04, 9.608], [7.018, 3.259, 7.793], [1.297, 9.488, 4.595], [5.74, 5.614, 3.732], [3.726, 6.71, 8.852], [1.144, 0.818, 0.425], [2.825, 3.33, 7.616], [9.252, 0.88, 4.951], [3.418, 2.463, 1.81], [9.631, 7.909, 7.107], [6.459, 0.621, 6.189]], "Y": [[8.325, 4.523, 10.181], [0.015, 2.578, 7.875], [1.991, 10.076, 7.906], [6.262, 2.052, 2.91], [3.296, 1.606, 5.105], [4.964, 1.987, 9.697]]}}, "run_times": ["a learned potential's quench at 7 K/ps in LAMMPS, 4 melts to a run, 4 runs (399 to 401 atoms): 4,939 to 5,395 s each on 4 vCPUs (AMD EPYC).", "a learned potential's quench of 6 small cells in LAMMPS (81 atoms): 328 s on 4 vCPUs (AMD EPYC).", "r²SCAN relaxation, 6 runs (78 to 81 atoms): 28 to 194 s each on 16 vCPUs (AMD EPYC, Intel Xeon).", "r²SCAN single point, 6 runs (78 to 81 atoms): 6 to 11 s each on 16 vCPUs (AMD EPYC).", "HSE06 single point, 6 runs (78 to 81 atoms): 13 to 47 s each on 16 vCPUs (AMD EPYC)."]}